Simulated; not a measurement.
{"material": "amorphous Mg₅₂Al₃₅Si₁₃ oxide", "family": "silicate, aluminate and oxynitride glasses", "design": {"Al": 35, "Mg": 52, "Sr": 0, "La": 0, "Y": 0, "Sc": 0, "Ta": 0, "Ti": 0, "nitrogen": 0}, "nominal_atomic_percent": {"Mg": 22.56, "Al": 15.18, "Si": 5.64, "O": 56.62}, "method": "One small cell of this glass, which a learned potential quenched from the melt. r²SCAN in the DFT code relaxed the atoms without spin, in a cell whose volume the potential had set, and HSE06 was run on the result. A gap lies between a cell's highest filled and lowest empty levels at Γ, so tail and defect states count. The formation energy is from the elements' crystals and O₂ and N₂ molecules, with no correction. The quench is many orders of magnitude faster than any real melt's, and the glass has no hydrogen or pores, so a deposited film may be denser or lighter. This composition may crystallise or unmix when it is really melted.", "check_against_measurements": "None of these values has been checked against measurements.", "atoms_in_the_cell": {"Al": 12, "Mg": 18, "O": 44, "Si": 4}, "shows_crystalline_order": false, "formation_energy_ev_per_atom": -2.933, "r2scan_gap_ev": 3.882, "hse06_gap_ev": 4.915, "relaxation": {"converged": true, "steps": 6, "energy_change_ev": -0.067, "largest_force_left_ev_per_angstrom": 0.033}, "structure_from_the_learned_potential": {"cubic_cell_side_angstrom": 9.72, "positions_angstrom": {"Al": [[6.396, 5.996, 9.52], [3.466, 0.719, 4.141], [2.515, 9.682, 1.06], [3.711, 7.401, 0.265], [6.06, 7.13, 5.322], [6.94, 4.399, 6.945], [2.517, 2.65, 6.661], [3.435, 5.475, 4.542], [8.601, 7.736, 3.347], [3.465, 5.49, 7.171], [0.811, 5.131, 3.003], [1.989, 8.003, 3.422]], "Mg": [[4.968, 2.665, 5.678], [9.205, 0.334, 1.669], [4.533, 3.585, 9.192], [3.334, 8.086, 6.456], [4.79, 0.503, 8.304], [8.829, 2.462, 7.344], [7.759, 8.391, 7.487], [9.017, 6.577, 0.461], [6.846, 5.416, 3.054], [7.093, 0.744, 5.76], [0.46, 0.362, 5.489], [8.622, 3.654, 1.006], [1.625, 2.38, 3.151], [5.8, 2.143, 2.471], [6.798, 8.491, 0.73], [0.724, 0.409, 8.237], [8.974, 5.474, 5.534], [1.702, 5.122, 9.43]], "O": [[4.347, 6.526, 5.684], [7.05, 0.845, 1.452], [9.074, 6.066, 3.541], [0.748, 6.746, 8.823], [0.359, 8.751, 3.763], [0.406, 4.972, 1.242], [7.352, 5.179, 1.043], [3.635, 6.918, 8.239], [6.758, 9.652, 8.801], [3.919, 1.606, 6.971], [6.205, 8.64, 6.227], [8.755, 0.368, 6.998], [5.762, 4.888, 8.235], [5.393, 7.138, 0.729], [2.012, 6.277, 3.802], [2.894, 4.068, 8.174], [3.294, 5.58, 0.82], [3.494, 4.104, 5.734], [3.127, 8.771, 4.554], [2.848, 0.966, 2.471], [1.519, 8.714, 7.046], [9.16, 7.237, 6.458], [8.259, 2.283, 9.311], [1.025, 2.085, 7.314], [3.713, 9.239, 9.574], [9.523, 2.206, 2.281], [7.321, 3.374, 3.126], [7.566, 7.141, 8.954], [2.153, 1.674, 4.941], [4.636, 3.419, 1.461], [6.716, 2.675, 6.475], [1.871, 6.141, 6.508], [6.885, 7.476, 3.778], [0.12, 3.799, 4.162], [8.572, 1.407, 4.581], [5.08, 1.437, 4.176], [4.669, 5.313, 3.254], [0.956, 0.346, 0.409], [5.558, 2.024, 9.281], [2.547, 8.015, 1.726], [2.434, 4.092, 2.832], [6.835, 5.516, 5.55], [8.536, 8.17, 1.637], [8.662, 4.394, 7.183]], "Si": [[6.967, 1.348, 9.587], [0.852, 7.193, 7.259], [3.78, 4.629, 2.044], [8.709, 2.7, 3.647]]}}, "structure_relaxed_by_dft": {"cubic_cell_side_angstrom": 9.72, "positions_angstrom": {"Al": [[6.432, 6.014, 9.525], [3.469, 0.714, 4.119], [2.487, 9.65, 1.046], [3.722, 7.386, 0.244], [6.07, 7.125, 5.32], [6.958, 4.392, 6.957], [2.497, 2.595, 6.611], [3.442, 5.46, 4.532], [8.621, 7.742, 3.354], [3.409, 5.482, 7.163], [0.814, 5.125, 3.009], [1.999, 7.996, 3.428]], "Mg": [[4.97, 2.657, 5.697], [9.157, 0.391, 1.595], [4.54, 3.659, 9.219], [3.335, 8.096, 6.45], [4.772, 0.533, 8.325], [8.819, 2.449, 7.356], [7.744, 8.405, 7.505], [9.043, 6.612, 0.473], [6.9, 5.439, 3.055], [7.095, 0.748, 5.777], [0.451, 0.336, 5.483], [8.611, 3.665, 1.003], [1.643, 2.359, 3.124], [5.83, 2.16, 2.516], [6.791, 8.5, 0.735], [0.724, 0.394, 8.215], [8.997, 5.47, 5.561], [1.699, 5.122, 9.434]], "O": [[4.343, 6.517, 5.68], [7.015, 0.886, 1.453], [9.065, 6.057, 3.533], [0.76, 6.756, 8.819], [0.375, 8.724, 3.809], [0.416, 4.97, 1.242], [7.377, 5.211, 1.059], [3.63, 6.91, 8.216], [6.729, 9.678, 8.815], [3.903, 1.561, 6.934], [6.193, 8.634, 6.232], [8.74, 0.36, 6.999], [5.815, 4.894, 8.265], [5.398, 7.14, 0.713], [2.013, 6.271, 3.807], [2.894, 4.069, 8.175], [3.322, 5.541, 0.8], [3.48, 4.084, 5.722], [3.146, 8.769, 4.541], [2.84, 0.937, 2.451], [1.508, 8.702, 7.032], [9.133, 7.23, 6.479], [8.246, 2.275, 9.321], [1.011, 2.069, 7.291], [3.697, 9.231, 9.569], [9.526, 2.213, 2.29], [7.346, 3.396, 3.145], [7.597, 7.169, 8.978], [2.147, 1.662, 4.913], [4.651, 3.4, 1.491], [6.712, 2.674, 6.484], [1.828, 6.12, 6.491], [6.903, 7.48, 3.785], [0.133, 3.799, 4.187], [8.566, 1.415, 4.59], [5.071, 1.447, 4.184], [4.678, 5.319, 3.243], [0.94, 0.333, 0.385], [5.538, 2.073, 9.247], [2.518, 7.993, 1.717], [2.447, 4.083, 2.841], [6.85, 5.517, 5.565], [8.541, 8.212, 1.654], [8.677, 4.375, 7.18]], "Si": [[6.927, 1.379, 9.587], [0.834, 7.187, 7.249], [3.792, 4.618, 2.05], [8.726, 2.708, 3.66]]}}, "run_times": ["a learned potential's quench at 7 K/ps in LAMMPS, 4 melts to a run, 4 runs (399 to 403 atoms): 3,732 to 5,650 s each on 4 vCPUs (AMD EPYC, Intel Xeon).", "a learned potential's quench of 6 small cells in LAMMPS (81 atoms): 307 s on 4 vCPUs (Intel Xeon).", "r²SCAN relaxation, 6 runs (78 to 81 atoms): 10 to 44 s each on 16 vCPUs (AMD EPYC, Intel Xeon).", "r²SCAN single point, 6 runs (78 to 81 atoms): 6 to 17 s each on 16 vCPUs (AMD EPYC, Intel Xeon).", "HSE06 single point, 6 runs (78 to 81 atoms): 13 to 25 s each on 16 vCPUs (AMD EPYC, Intel Xeon)."]}